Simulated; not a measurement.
{"formula": "BaAu2SnSe4", "space_group": "C222_1", "property": "Bader charges", "method": {"name": "r²SCAN+rVV10, with Bader's analysis of the density", "program": "our DFT code", "known_error": "In our tests on over 100 crystals, our DFT code's and VASP's mean charges of an element differed by 0.01 e in the median, and by about 0.3 e at most, in perchlorates, where our DFT code's match a calculation with all the electrons."}, "notes": ["A Bader charge is not an oxidation state: in a salt it's usually smaller, and in an alloy it also counts how the atoms share the space.", "Our own script averages the atoms' charges, and gives any maximum of the density on a bond between two like atoms of a non-metal or metalloid to those atoms.", "The values leave out spin–orbit coupling."], "caution": "The crystal's structure or ground state is in some doubt; see the notes after the results.", "structure": {"cell": {"a": 6.977, "b": 11.392, "c": 11.334}, "sites": [["Ba", "4b", 0, 0.2214, 0.25], ["Au", "8c", 0.012, 0.0907, 0.5936], ["Sn", "4a", 0.4893, 0, 0], ["Se", "8c", 0.2081, 0.3185, 0.9999], ["Se", "8c", 0.2221, 0.4871, 0.3144]], "relaxed_in": "r²SCAN+rVV10", "starting_structure": "a guess, made by putting other elements into another crystal's structure, and relaxing or resizing it with learned potentials"}, "values": {"mean_charges_e": {"Ba": 1.52, "Au": -0.04, "Sn": 1.24, "Se": -0.67}, "mean_basin_volumes_Å3": {"Ba": 28.1, "Au": 26.4, "Sn": 20.2, "Se": 30.8}}, "ground_state": {"method": "r²SCAN+rVV10", "program": "our DFT code", "energy_above_hull_meV_per_atom": 0, "magnetic_order": "none"}, "notes_on_the_results": {"notes": ["The remaining notes are on the crystal's structure and ground state.", "Learned potentials relaxed some other structures of this formula and put them higher, and DFT didn't calculate them, so one may still be lower.", "At its size, the gap in r²SCAN+rVV10 is typically 20 to 40% too narrow, by our tests, and can be under half the real one."]}, "run_times": {"this_property": ["Our DFT code, r²SCAN+rVV10 single point with Bader charges (16 atoms, 96 k-points): 29 s on 16 vCPUs (AMD EPYC)."]}}